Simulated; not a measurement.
{"formula": "MgPtTeO6", "space_group": "P4_2nm", "property": "lattice thermal conductivity", "of": {"temperature_K": 600}, "method": {"name": "the phonons' Boltzmann equation with three-phonon, four-phonon and isotope scattering, and wave-like tunnelling between branches, on forces from r²SCAN", "program": "The DFT code, phono3py 4.13 and FourPhonon 1.3, with our own scripts for the force constants", "known_error": "In our test of r²SCAN near 300 K on 44 crystals that are bonded in three dimensions, it lay typically 13% above single crystals' measured values and 50% above polycrystals', and one in ten was off by a factor of 2."}, "notes": ["The conductivity is a mean over directions, for the perfect lattice as it is at 0 K, whether or not that survives to this temperature.", "The force constants were fitted to the forces in 78 randomly displaced supercells, with Born charges found by perturbation theory with r²SCAN.", "The strongest bonds set the cubic forces' share, which says little of a loosely held atom.", "The carriers' medians are weighted by the heat that each mode carries, and that of the free path needn't be the product of the other two. These medians follow whichever modes still carry the heat, so more scattering can raise them.", "Branches are counted from the lowest at each wavevector.", "The phonons' mesh has 405 wavevectors, and a listed mode's share of the heat is that of all its equivalent wavevectors together. The modes nearest Γ also stand for the longer waves that the mesh misses, so their shares, and those of the lowest frequencies, depend on the mesh.", "Tunnelling between branches is in the conductivity, and is left out of the shares of the heat and of the medians.", "The crystal is taken as perfectly ordered, and any mixing of its elements on one kind of site, as in a solid solution, would usually lower the conductivity, and greatly if their masses differ widely.", "An element's sites are numbered in the order in which the structure lists them.", "Wavevectors q are in the reciprocal axes of the conventional cell.", "The values leave out spin–orbit coupling."], "caution": "The crystal's structure or ground state is in some doubt; see the notes after the results.", "values": {"conductivity_W_per_m_K": 12, "conductivity_by_axis_W_per_m_K": {"a": 10, "b": 10, "c": 14}, "isotopically_pure_conductivity_W_per_m_K": 12, "conductivity_in_100_nm_grains_W_per_m_K": 7.5, "conductivity_by_axis_within_one_100_nm_grain_W_per_m_K": {"a": 7.2, "b": 7.2, "c": 8.2}, "frequency_below_which_heat_is_carried_in_100_nm_grains_cm-1": {"50%": 100, "90%": 216}, "percent_of_heat_by_the_lowest_three_branches_in_100_nm_grains": 66, "lattice_thermal_diffusivity_mm2_per_s": 3.4, "isochoric_heat_capacity_MJ_per_m3_K": 3.45, "heat_carriers": {"median_free_path_nm": 49, "median_speed_km_per_s": 3.6, "median_lifetime_ps": 11, "percent_of_heat_capacity_that_carries_half_the_heat": 1.0}, "frequency_below_which_heat_is_carried_cm-1": {"50%": 81, "90%": 164}, "percent_of_heat_by_frequency_cm-1": {"0 to 50": 21, "50 to 75": 23, "75 to 100": 20, "100 to 125": 19, "125 to 150": 5, "150 to 175": 3, "175 to 200": 2, "200 to 225": 1, "225 to 250": 1, "over 250": 5}, "percent_of_heat_by_branch": {"1": 32, "2": 22, "3": 21, "4": 5, "5": 6, "6": 2, "7 to 54": 12}, "modes_that_carry_the_most_heat": [{"branch": 3, "at": "q = (1/9, 0, 1/5)", "equivalent_wavevectors": 8, "frequency_cm-1": 71, "speed_km_per_s": 6.6, "lifetime_ps": 19, "percent_of_heat": 5.0}, {"branch": 3, "at": "q = (0, 0, 1/5)", "equivalent_wavevectors": 2, "frequency_cm-1": 55, "speed_km_per_s": 7.5, "lifetime_ps": 50, "percent_of_heat": 4.3}, {"branch": 1, "at": "q = (1/9, 0, 0)", "equivalent_wavevectors": 4, "frequency_cm-1": 30, "speed_km_per_s": 3.7, "lifetime_ps": 79, "percent_of_heat": 3.9}, {"branch": 1, "at": "q = (1/9, 0, 1/5)", "equivalent_wavevectors": 8, "frequency_cm-1": 39, "speed_km_per_s": 3.6, "lifetime_ps": 37, "percent_of_heat": 2.8}, {"branch": 3, "at": "q = (1/9, 0, 0)", "equivalent_wavevectors": 4, "frequency_cm-1": 46, "speed_km_per_s": 5.5, "lifetime_ps": 23, "percent_of_heat": 2.6}, {"branch": 2, "at": "q = (0, 0, 1/5)", "equivalent_wavevectors": 2, "frequency_cm-1": 26, "speed_km_per_s": 3.7, "lifetime_ps": 110, "percent_of_heat": 2.4}, {"branch": 1, "at": "q = (0, 0, 1/5)", "equivalent_wavevectors": 2, "frequency_cm-1": 26, "speed_km_per_s": 3.7, "lifetime_ps": 110, "percent_of_heat": 2.4}, {"branch": 1, "at": "q = (2/9, 1/9, 1/5)", "equivalent_wavevectors": 16, "frequency_cm-1": 59, "speed_km_per_s": 4.0, "lifetime_ps": 14, "percent_of_heat": 1.9}], "heat_capacity_weighted_anharmonic_linewidth_percent_of_frequency": 1.7, "cubic_forces_at_classical_thermal_displacements_percent_of_harmonic": 18, "four_phonon_percent_of_heat_carrying_phonons_scattering": 10, "tunnelling_percent_of_conductivity": 4}, "structure": {"cell": {"a": 4.604, "c": 9.237}, "sites": [["Mg", "2a", 0, 0, 0], ["Pt", "2a", 0, 0, 0.3313], ["Te", "2a", 0, 0, 0.6673], ["O", "4c", 0.1887, 0.1887, 0.5034], ["O", "4c", 0.1921, 0.1921, 0.8272], ["O", "4c", 0.201, 0.201, 0.165]], "relaxed_in": "r²SCAN", "starting_structure": "a guess, made by putting other elements into another crystal's structure, and relaxing or resizing it with learned potentials"}, "ground_state": {"method": "r²SCAN", "program": "dft", "energy_above_hull_meV_per_atom": 0, "magnetic_order": "none"}, "notes_on_the_results": {"notes": ["The conductivity would be 13% higher without four-phonon scattering, and unchanged in the relaxation-time approximation.", "Our own correction for the longest sound waves, which phono3py's mesh samples poorly, gives 13% of the conductivity.", "The grains' walls are taken to scatter every phonon. The conductivity in grains includes 0.48 W/(m K) of tunnelling, which was calculated again with the walls' scattering added to the modes' widths. The values by axis within one grain include tunnelling.", "Tunnelling isn't calculated again for the mean values without four-phonon scattering and with one isotope of each element, but is held at 0.48 W/(m K).", "By the fitted force constants, the lowest optical mode at Γ is 88 cm⁻¹, moving the atoms mostly perpendicular to c, with 100% of its kinetic energy on O (38% on O3 and 35% on O2); and the lowest mode of the waves that double the cell, at Z, is 64 cm⁻¹, moving the atoms mostly perpendicular to c, with 43% of its kinetic energy on Pt, 31% on Te and 21% on O. A mode can be low because its atoms are heavy, so these shares needn't show which atom is held most loosely.", "A separate calculation of its harmonic spectrum, by frozen waves, found no imaginary mode at its own wavevectors.", "The remaining notes are on the crystal's structure and ground state.", "In our tests on compounds of Rh, Ir, Pd, Pt or Au with oxygen or a halogen, so narrow a gap in r²SCAN was typically 45 to 65% narrower than HSE06's, which may itself be too wide."]}, "run_times": {"this_property": ["Drawing of randomly displaced supercells: 2 s on 4 vCPUs (Intel Xeon).", "r²SCAN single point, 82 runs: from 7 s (54 atoms, 12 k-points) to 51 s (90 atoms, 3×3×3 k-mesh) on 16 vCPUs, summing to 21 min.", "r²SCAN DFPT permittivity and Born charges with their ground state (18 atoms, 128 k-points, further k-points of its own for the field's response): 41 s on 16 vCPUs (AMD EPYC).", "phono3py and FourPhonon, phonon Boltzmann transport with three-phonon scattering and randomly sampled four-phonon processes, after a fit of force constants to given forces (18 atoms, 405 three-phonon q-points): 4.1 min on 16 vCPUs (AMD EPYC).", "Together these used 7.0 vCPU-hours."]}}